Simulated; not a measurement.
{"property": "how strain changes a point defect's energies", "host": "silicon", "formula": "Si", "defect": "Tl on a site of Si", "symbol": "Tl_Si", "method": "Plane-wave PAW DFT, in a supercell of 256 sites with one k-point away from Γ, Gaussian smearing of 0.01 eV and no symmetry, at 0 K and without vibrations, dispersion or spin–orbit coupling. Each charge starts from its own lowest site, structure and spin, which a search of many sites, rebonded shapes and random moves had found in r²SCAN and HSE06, without strain. HSE06 relaxed the atoms to 0.005 eV/Å without strain, and to 0.01 at each strain of the series. DD-r²SCAN and r²SCAN each moved the atoms again, without strain. Each method has its own lattice and elastic constants, and its cutoff's middle is 390 eV in HSE06, 450 eV in DD-r²SCAN and 450 eV in r²SCAN. DD-r²SCAN is a dielectric-dependent global hybrid on r²SCAN, whose 8.5% of exact exchange is the inverse of r²SCAN's optical permittivity. G₀W₀ gives only the slope of the host's gap, on r²SCAN's orbitals and lattice and among 6×6×6 k-points, and warned that its gap or screening isn't converged. Each relaxed cell was searched for lower electronic states, with an open shell's net spin held. A strained one starts from the unstrained structure and magnetic order, so another form may come lower under strain. Dipoles come from the stress less the perfect supercell's, averaged over the defect's own symmetry. Charged formation energies have Kumagai and Oba's correction, with r²SCAN's static permittivity and its slope in the strain. Their dipoles take the band edge's own slope, in place of the program's estimated offset.", "known_error": "Against measurements, and as a share of their mean size, HSE06 missed the volumes of 12 dopants in Si, Ge, GaAs and diamond by 20% on average, the pressure shifts of 16 levels in Si, Ge, GaAs and InP by 19%, and the traceless dipoles of 6 defects in Si and diamond by 26%, with every clear sign right. Most of those levels' shifts are largely the band's own. No other host was checked, and so no oxide or nitride.", "definitions": "Strain and stress are positive in tension. The conventional cell's a lies along x and its b in the plane of x and y, and tensors are listed as xx, yy, zz, yz, xz and xy. The elastic dipole is minus the formation energy's slope in the strain, with the atoms' chemical potentials fixed. The relaxation volume is that energy's slope in the pressure, where 1 Å³ is 6.24 meV/GPa. It's the crystal's change of volume at a fixed number of sites. An atom's listed neighbours are only its nearest, and may leave out bonds that are over about a tenth longer. A charged defect's values depend on where its electrons go, and have the Fermi level tied to the valence band's top unless they name the conduction band. Where a strain splits either edge, dipoles and slopes take its mean, while the series takes the highest valence state and the lowest conduction one. Under biaxial strain the crystal is a film on the named plane with a free face, and under uniaxial stress a bar along the named direction with free sides, both by linear elasticity. Slopes are for the printed orientation under each equivalent plane or direction. The series takes at each sign the one that lowers the energy most, as if the defect could turn. Each charge is oriented and turned by itself, so the difference of two charges' printed slopes needn't be a level's.", "notes": [], "host_crystal": {"space_group": "Fd-3m", "a_b_c_Å": {"HSE06": [5.439, 5.439, 5.439], "DD-r²SCAN": [5.438, 5.438, 5.438], "r²SCAN": [5.444, 5.444, 5.444]}, "volume_per_atom_Å3": {"HSE06": 20.11, "DD-r²SCAN": 20.1, "r²SCAN": 20.17}, "bulk_modulus_GPa": {"HSE06": 98, "DD-r²SCAN": 99, "r²SCAN": 97}, "elastic_constants_in_HSE06_GPa": {"C11": 169, "C12": 63, "C44": 81}, "band_gap_eV": {"HSE06": 1.14, "DD-r²SCAN": 1.13, "r²SCAN": 0.77}, "gap_under_pressure_meV_per_GPa": {"HSE06": -17.8, "DD-r²SCAN": -17.0, "r²SCAN": -17.7, "G₀W₀": -15.4}, "dipole_to_add_per_unit_charge_for_the_conduction_band_in_HSE06_eV": [-1.7, -1.7, -1.7, 0.0, 0.0, 0.0]}, "states": [{"charge": 0, "net_spin_μB": 1, "structure_in_HSE06": {"point_group_within_0.04_Å": "3m", "in_words": "One Tl has 4 Si at 2.53 to 2.67 Å, and lies on a site of Si, which in the perfect crystal has 4 neighbours at a mean 2.35 Å. The largest moments, in μB, are 0.22 on Si and 0.14 on Tl.", "nearest_atoms_Å": ["Tl 0.00 0.00 0.00", "Si 1.56 1.40 1.40", "Si -1.40 1.40 -1.56", "Si -1.40 -1.56 1.40", "Si 1.54 -1.54 -1.54"]}, "Bader_charges_and_volumes_in_HSE06": "Tl -0.20 e and 27.9 Å³", "elastic_dipole_eV": {"HSE06": [7.7, 7.7, 7.7, -2.4, 2.4, 2.4], "DD-r²SCAN": [7.7, 7.7, 7.7, -2.5, 2.5, 2.5], "r²SCAN": [7.6, 7.6, 7.6, -2.5, 2.5, 2.5]}, "relaxation_volume_Å3": {"HSE06": 12.7, "DD-r²SCAN": 12.5, "r²SCAN": 12.5}, "slopes_of_the_formation_energy": {"meV_per_%_of_biaxial_strain": {"(0 0 1), (0 1 0), (1 0 0)": {"HSE06": -97, "DD-r²SCAN": -97, "r²SCAN": -96}}, "meV_per_%_of_strain_under_uniaxial_stress": {"[1 1 0], [1 0 1], [0 1 -1]": {"HSE06": -71, "DD-r²SCAN": -72, "r²SCAN": -71}, "[1 -1 0], [1 0 -1], [0 1 1]": {"HSE06": -20, "DD-r²SCAN": -19, "r²SCAN": -19}}}}, {"charge": -1, "net_spin_μB": 0, "structure_in_HSE06": {"point_group_within_0.04_Å": "-43m", "in_words": "One Tl has 4 Si at 2.53 Å, and lies on a site of Si, which in the perfect crystal has 4 neighbours at a mean 2.35 Å.", "nearest_atoms_Å": ["Tl 0.00 0.00 0.00", "Si -1.46 1.46 -1.46", "Si -1.46 -1.46 1.46", "Si 1.46 1.46 1.46", "Si 1.46 -1.46 -1.46"]}, "Bader_charges_and_volumes_in_HSE06": "Tl -0.25 e and 27.6 Å³", "elastic_dipole_eV": {"HSE06": [7.4, 7.4, 7.4, 0.0, 0.0, 0.0], "DD-r²SCAN": [7.4, 7.4, 7.4, 0.0, 0.0, 0.0], "r²SCAN": [7.3, 7.3, 7.3, 0.0, 0.0, 0.0]}, "relaxation_volume_Å3": {"HSE06": 12.1, "DD-r²SCAN": 12.0, "r²SCAN": 12.1}, "relaxation_volume_with_the_Fermi_level_at_the_conduction_band_Å3": {"HSE06": 15.0, "DD-r²SCAN": 14.7, "r²SCAN": 14.9}, "slopes_of_the_formation_energy": {"meV_per_%_of_biaxial_strain": {"(0 0 1), (0 1 0), (1 0 0)": {"HSE06": -93, "DD-r²SCAN": -94, "r²SCAN": -93}}, "meV_per_%_of_strain_under_uniaxial_stress": {"[1 1 0], [1 -1 0], [1 0 -1], [0 1 1], [1 0 1], [0 1 -1]": {"HSE06": -44, "DD-r²SCAN": -44, "r²SCAN": -43}}}}], "levels": [{"transition": "(0/-1)", "above_the_valence_band_eV": {"HSE06": 0.2, "DD-r²SCAN": 0.21, "r²SCAN": 0.08}, "growth_of_its_distance_from_the_valence_band_meV_per_GPa": {"HSE06": -3, "DD-r²SCAN": -3, "r²SCAN": -3}, "growth_of_its_distance_from_the_conduction_band_meV_per_GPa": {"HSE06": -14, "DD-r²SCAN": -14, "r²SCAN": -15}}], "agreement_of_the_methods": "Each of the defect's volumes and slopes has 3 methods. Of the 9 that aren't close to zero, they agree on every sign, and their range is a median 2% of the largest size.", "series_in_HSE06": {"hydrostatic_pressure": {"volume_change_%": [-1.5, 0.0, 1.5], "pressure_GPa": [1.52, 0.0, -1.42], "band_gap_eV": [1.109, 1.136, 1.162], "charge_0": {"change_in_formation_energy_meV": [117, 0, -115], "mean_distance_from_Tl_to_its_4_nearest_Si_Å": [2.549, 2.562, 2.575]}, "charge_-1": {"change_in_formation_energy_meV": [112, 0, -110], "mean_distance_from_Tl_to_its_4_nearest_Si_Å": [2.516, 2.527, 2.538]}, "(0/-1)_above_the_valence_band_eV": [0.196, 0.201, 0.206]}, "biaxial_strain_on_(0 0 1)_unless_another_is_named": {"strain_%": [-2.0, -1.0, 0.0, 1.0, 2.0], "stress_GPa": [-3.92, -1.9, 0.0, 1.8, 3.49], "volume_change_per_unit_strain": 1.26, "band_gap_eV": [0.89, 1.015, 1.136, 0.965, 0.799], "rise_of_the_valence_top_beyond_its_mean_slope_meV": [97, 46, 0, 86, 169], "what_spin–orbit_coupling_would_add_to_that_rise_meV": [0, 0, 0, -14, -16], "charge_0": {"change_in_formation_energy_meV": [118, 73, 0, -117, -268], "mean_distance_from_Tl_to_its_4_nearest_Si_Å": [2.536, 2.546, 2.562, 2.568, 2.572]}, "charge_-1": {"change_in_formation_energy_meV": [86, 46, 0, -180, -359], "mean_distance_from_Tl_to_its_4_nearest_Si_Å": [2.508, 2.518, 2.527, 2.537, 2.547]}, "(0/-1)_above_the_valence_band_eV": [0.169, 0.174, 0.201, 0.138, 0.11]}, "uniaxial_stress_along_[1 1 0]_unless_another_is_named": {"strain_%": [-1.0, 0.0, 1.0], "stress_GPa": [-1.76, 0.0, 1.7], "volume_change_per_unit_strain": 0.59, "band_gap_eV": [1.027, 1.136, 1.048], "rise_of_the_valence_top_beyond_its_mean_slope_meV": [74, 0, 40], "what_spin–orbit_coupling_would_add_to_that_rise_meV": [-13, 0, -5], "charge_0": {"direction": ["[1 -1 0]", null, "[1 1 0]"], "change_in_formation_energy_meV": [-1, 0, -71], "mean_distance_from_Tl_to_its_4_nearest_Si_Å": [2.551, 2.562, 2.567]}, "charge_-1": {"change_in_formation_energy_meV": [-31, 0, -84], "mean_distance_from_Tl_to_its_4_nearest_Si_Å": [2.523, 2.527, 2.532]}, "(0/-1)_above_the_valence_band_eV": [0.171, 0.201, 0.188]}}, "run_times": ["HSE06 relaxation and search for lower states of the perfect supercell, in the DFT code (256 atoms): 30 s on one H200.", "HSE06 relaxation and search for lower states, in the DFT code, 2 runs (256 atoms): 43 to 45 s each on one H200.", "HSE06 relaxations and searches for lower states under strain of the perfect supercell, in the DFT code, 2 runs (256 atoms): 59 to 105 s each on one H100.", "HSE06 relaxations and searches for lower states under strain of the perfect supercell, in the DFT code, 2 runs (256 atoms): 61 to 65 s each on one H200.", "HSE06 relaxations and searches for lower states under strain, in the DFT code, 2 runs (256 atoms): 214 to 292 s each on one H200.", "DD-r²SCAN relaxation and search for lower states of the perfect supercell, in the DFT code (256 atoms): 47 s on one H200.", "DD-r²SCAN relaxation and search for lower states, in the DFT code, 2 runs (256 atoms): 50 to 58 s each on one H200.", "r²SCAN relaxation and search for lower states of the perfect supercell, in the DFT code (256 atoms): 158 s on 16 vCPUs (AMD EPYC).", "r²SCAN relaxation and search for lower states, in the DFT code, 2 runs (256 atoms): 197 to 359 s each on 16 vCPUs (AMD EPYC)."]}